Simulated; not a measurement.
{"formula": "Mg4IrPt3", "space_group": "P4/mmm", "property": "Bader charges", "method": {"name": "r²SCAN, with Bader's analysis of the density", "program": "our DFT code", "known_error": "In our tests on over 100 crystals, our DFT code's and VASP's mean charges of an element differed by 0.01 e in the median, and by about 0.3 e at most, in perchlorates, where our DFT code's match a calculation with all the electrons."}, "notes": ["Sites are numbered by element in the order of the structure's list, and are given only where an element's atoms differ by 0.05 e or more.", "A Bader charge is not an oxidation state: in a salt it's usually smaller, and in an alloy it also counts how the atoms share the space.", "Our own script averages the atoms' charges, and gives any maximum of the density on a bond between two like atoms of a non-metal or metalloid to those atoms.", "Electrons between the atoms, as in an electride, count as an atom's unless the density has a maximum there.", "The values leave out spin–orbit coupling."], "values": {"mean_charges_e": {"Mg": 1.63, "Ir": -1.72, "Pt": -1.6}, "charges_of_unlike_sites_e": {"Pt1": -1.6, "Pt2": -1.65, "Pt3": -1.54}, "mean_basin_volumes_Å3": {"Mg": 4.9, "Ir": 25.7, "Pt": 25.3}}, "structure": {"cell": {"a": 4.401, "c": 6.256}, "sites": [["Mg", "4i", 0, 0.5, 0.2462], ["Ir", "1a", 0, 0, 0], ["Pt", "1b", 0, 0, 0.5], ["Pt", "1c", 0.5, 0.5, 0], ["Pt", "1d", 0.5, 0.5, 0.5]], "relaxed_in": "r²SCAN", "starting_structure": "a guess, made by putting other elements into another crystal's structure, and relaxing or resizing it with learned potentials"}, "ground_state": {"method": "r²SCAN", "program": "our DFT code", "energy_above_hull_meV_per_atom": 14, "magnetic_order": "none"}, "run_times": {"this_property": ["Our DFT code, r²SCAN single point with Bader charges (8 atoms, 720 k-points): 21 s on 4 vCPUs (AMD EPYC)."]}}